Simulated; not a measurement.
{"formula": "Tl2MnTe3O12", "space_group": "R-3m", "property": "Bader charges", "method": {"name": "r²SCAN, with Bader's analysis of the density", "program": "our DFT code", "known_error": "In our tests on over 100 crystals, our DFT code's and VASP's mean charges of an element differed by 0.01 e in the median, and by about 0.3 e at most, in perchlorates, where our DFT code's match a calculation with all the electrons."}, "notes": ["Sites are numbered by element in the order of the structure's list, and are given only where an element's atoms differ by 0.05 e or more.", "A Bader charge is not an oxidation state: in a salt it's usually smaller, and in an alloy it also counts how the atoms share the space.", "Our own script averages the atoms' charges, and gives any maximum of the density on a bond between two like atoms of a non-metal or metalloid to those atoms.", "The values leave out spin–orbit coupling.", "The remaining notes are on the crystal's structure and ground state.", "r²SCAN can choose the wrong magnetic order, or give one to a crystal that really has none."], "caution": "The crystal's structure or ground state is in some doubt; see the notes after the results.", "structure": {"cell": {"a": 7.149, "c": 17.007}, "sites": [["Tl", "6c", 0, 0, 0.365], ["Mn", "3a", 0, 0, 0], ["Te", "9d", 0.5, 0, 0.5], ["O", "18h", 0.1279, 0.8721, 0.9401], ["O", "18h", 0.1311, 0.8689, 0.1949]], "relaxed_in": "r²SCAN", "starting_structure": "a guess, made by putting other elements into another crystal's structure, and relaxing or resizing it with learned potentials"}, "values": {"mean_charges_e": {"Tl": 0.88, "Mn": 2.07, "Te": 3.49, "O": -1.19}, "charges_of_unlike_sites_e": {"O1": -1.14, "O2": -1.24}, "mean_basin_volumes_Å3": {"Tl": 29.8, "Mn": 6.6, "Te": 8.4, "O": 13.3}}, "ground_state": {"method": "r²SCAN", "program": "our DFT code", "energy_above_hull_meV_per_atom": 0, "magnetic_order": "antiferromagnetic"}, "notes_on_the_results": {"notes": ["The remaining notes are on the crystal's structure and ground state.", "The spins lie 7.0 Å or more apart and hardly couple, so they would be paramagnetic at all but the lowest temperatures.", "Without a U, the gap in r²SCAN of a compound with moments on an open d shell can be several times too narrow."]}, "run_times": {"this_property": ["Our DFT code, r²SCAN single point with Bader charges (36 atoms, 98 k-points, spin-polarised): 44 s on 16 vCPUs (Intel Xeon)."]}}